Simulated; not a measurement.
{"series": "Adsorption of the hydrides of C, N, O and F on α-quartz SiO₂(0001) with 9.7 F per nm², beyond DFT", "what_changes": "the element", "about": "These values are gathered from the members' own records, and the series may have further members that aren't given here. A pair of members is compared in the methods that have both. The methods disagree on it if two put it in opposite orders, each by more than any stated margin, and it's otherwise too close to tell if one is within that margin. Signs are counted likewise. A percentage is null where the mean size is within the margin. Agreement between methods doesn't show that they're right.", "quantities": [{"quantity": "adsorption energy, in eV", "methods_and_checks": ["Plane-wave PAW DFT, with one adsorbate in a periodic slab's cell. A learned potential proposed the poses, r²SCAN+rVV10 relaxed the best, and the other functionals took its lowest structure, which they relaxed again on metals and left as it was elsewhere, so another form may be lower in them. Each value is for the lowest structure found in which the adsorbate stays whole, counted from the clean slab and the free adsorbate, and is negative for binding. A member that reacted in every start, or in effect in its lowest structure, is missing. Reactions weren't searched for and no barrier was calculated, so a member with no remark on a lower product may be only metastable too. Members can also differ in their cell, as each one's coverage shows, and unlike surfaces in their slab's thickness and in how fully they're ended. The methods beyond DFT are single points on r²SCAN+rVV10's structures. The RPA takes the whole slab and PBEsol's orbitals, and rSE adds renormalised single excitations. A CCSD(T)-corrected value is RPA+rSE's on the slab, or failing that r²SCAN+rVV10's, plus CCSD(T)'s difference from it on a capped cluster."], "members": [{"member": "NH3", "note": "0.7 per nm²; N bonded to the surface's Si at 2.04 Å, hydrogen-bonded; in r²SCAN+rVV10 its class is unchecked against measurements; in CCSD(T) its class is unchecked against measurements", "CCSD(T)-corrected": -0.56, "RPA+rSE": -0.63, "RPA": -0.5, "r²SCAN+rVV10": -0.67, "rev-vdW-DF2": -0.6, "RPBE-D3": -0.48, "HSE06-D3": -0.62, "ωB97M-V": -0.63}, {"member": "H2O", "note": "0.7 per nm²; hydrogen-bonded; in r²SCAN+rVV10 its class is unchecked against measurements; in CCSD(T) its class is unchecked against measurements", "CCSD(T)-corrected": -0.29, "RPA+rSE": -0.31, "RPA": -0.23, "r²SCAN+rVV10": -0.36, "rev-vdW-DF2": -0.27, "RPBE-D3": -0.21, "HSE06-D3": -0.28, "ωB97M-V": -0.33}, {"member": "HF", "note": "0.7 per nm²; hydrogen-bonded; in r²SCAN+rVV10 its class is unchecked against measurements; in CCSD(T) its class is unchecked against measurements", "CCSD(T)-corrected": -0.24, "RPA+rSE": -0.26, "RPA": -0.19, "r²SCAN+rVV10": -0.31, "rev-vdW-DF2": -0.22, "RPBE-D3": -0.18, "HSE06-D3": -0.23, "ωB97M-V": -0.27}], "agreement": {"margin": 0.05, "all methods": {"on_each_member's_sign": {"agree": 3, "disagree": 0}, "on_each_pair's_order": {"agree": 2, "disagree": 0, "too_close_to_tell": 1}}, "RPA+rSE against CCSD(T)-corrected": {"on_each_member's_sign": {"agree": 3, "disagree": 0}, "on_each_pair's_order": {"agree": 2, "disagree": 0, "too_close_to_tell": 1}, "mean_difference": -0.0367, "mean_absolute_difference_as_percent_of_the_mean_size": 10.1, "mean_absolute_difference_in_changes_between_members_as_percent_of_their_mean_size": 15.6}, "RPA against CCSD(T)-corrected": {"on_each_member's_sign": {"agree": 3, "disagree": 0}, "on_each_pair's_order": {"agree": 2, "disagree": 0, "too_close_to_tell": 1}, "mean_difference": 0.0567, "mean_absolute_difference_as_percent_of_the_mean_size": 15.6, "mean_absolute_difference_in_changes_between_members_as_percent_of_their_mean_size": 3.1}, "r²SCAN+rVV10 against CCSD(T)-corrected": {"on_each_member's_sign": {"agree": 3, "disagree": 0}, "on_each_pair's_order": {"agree": 2, "disagree": 0, "too_close_to_tell": 1}, "mean_difference": -0.0833, "mean_absolute_difference_as_percent_of_the_mean_size": 22.9, "mean_absolute_difference_in_changes_between_members_as_percent_of_their_mean_size": 12.5}, "rev-vdW-DF2 against CCSD(T)-corrected": {"on_each_member's_sign": {"agree": 3, "disagree": 0}, "on_each_pair's_order": {"agree": 2, "disagree": 0, "too_close_to_tell": 1}, "mean_difference": 0.0, "mean_absolute_difference_as_percent_of_the_mean_size": 7.3, "mean_absolute_difference_in_changes_between_members_as_percent_of_their_mean_size": 18.7}, "RPBE-D3 against CCSD(T)-corrected": {"on_each_member's_sign": {"agree": 3, "disagree": 0}, "on_each_pair's_order": {"agree": 2, "disagree": 0, "too_close_to_tell": 1}, "mean_difference": 0.0733, "mean_absolute_difference_as_percent_of_the_mean_size": 20.2, "mean_absolute_difference_in_changes_between_members_as_percent_of_their_mean_size": 6.3}, "HSE06-D3 against CCSD(T)-corrected": {"on_each_member's_sign": {"agree": 3, "disagree": 0}, "on_each_pair's_order": {"agree": 2, "disagree": 0, "too_close_to_tell": 1}, "mean_difference": -0.0133, "mean_absolute_difference_as_percent_of_the_mean_size": 7.3, "mean_absolute_difference_in_changes_between_members_as_percent_of_their_mean_size": 21.9}, "ωB97M-V against CCSD(T)-corrected": {"on_each_member's_sign": {"agree": 3, "disagree": 0}, "on_each_pair's_order": {"agree": 2, "disagree": 0, "too_close_to_tell": 1}, "mean_difference": -0.0467, "mean_absolute_difference_as_percent_of_the_mean_size": 12.8, "mean_absolute_difference_in_changes_between_members_as_percent_of_their_mean_size": 12.5}}}]}